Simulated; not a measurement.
{"material": "Pm-3m TiRe(110) on R3c BiFeO₃(11-20)", "family": "metals on semiconductors and insulators", "design": {"substrate": "BiFeO3", "film": "TiRe", "fit": 1}, "method": "One abrupt interface between two stoichiometric slabs in vacuum, at 0 K, with the film strained to the substrate. Indices are on the axes of each space group's standard setting. Each crystal was relaxed beforehand in r²SCAN+rVV10 in VASP. The learned potential PET-MAD ranked its faces and endings, and with D3 chose the arrangement, and but for magnetic metals and some other magnets set the film's thinning and inner displacements and each slab's far face, which DFT holds as they are. r²SCAN+rVV10 in our DFT code (PAW, 480 eV, dipole correction) relaxed up to 6 Å on each side of the interface, and the same atoms of each slab alone, for up to three pairs of endings. The values are those of the pair with the highest work of separation less the cost of its two cuts, which is the potential's less what the bare slabs gain in DFT. Band edges are those of the unstrained bulk crystals in HSE06, plus any spin–orbit shift from r²SCAN in VASP, lined up by the atoms' potentials in each slab's middle, and followed to the interface along any field there.", "check_against_measurements": {"summary": "The barriers were compared with published measurements on 249 pairs, whatever face was measured and with a pair's two barriers related by its measured gap, and were 0.45 eV off for electrons and 0.53 for holes (root mean square), with the largest misses on wide gaps. Their differences between two substrates under one metal beat predicting none, though for electrons only narrowly without the gaps of over 5 eV, but those between two metals on one substrate didn't: they were 0.44 eV off against 0.38, though 70% of those measured at 0.2 eV or more had the right sign. The works were compared with those of 62 pairs, mostly from liquid drops on ceramics or glass and then raised by 28% (the median by which the solid metals' calculated surface energies exceed their liquids' measured surface tensions), and were 0.76 J/m² too high on average, most of all on nitrides, SiC and diamond, and their differences were worse than predicting none (1.04 against 0.54 J/m²). The dipole is unchecked. Where two metals' barriers were calculated to differ by 0.65 eV or more, the measured difference was typically a third of that, so a ranking of metals is the calculation's, and may not hold in real contacts. The 25 electron barriers that were calculated at 0.6 eV or less, with 1.5 eV or more for holes, were 0.5 eV too low on average. About a fifth of the library was added after this comparison: most of its magnets, ordered alloys and semimetals, every crystal of over 24 atoms, and those with Pr, Nd or a noble gas. Eleven electron barriers with those metals, seven of them Cr's, were then 0.77 eV off, or 0.43 without Cr on BN, which was 2.2 eV too low. Three more were stopped unfinished.", "properties": {"electron barrier": {"bar": "missed, with an error in a change of substrate of 0.63 eV, against a bar of 0.40 and 1.31 for predicting no change", "least_change_taken_as_resolved": "0.65 eV"}, "hole barrier": {"bar": "missed, with an error in a change of substrate of 0.80 eV, against a bar of 0.40 and 1.71 for predicting no change", "least_change_taken_as_resolved": "0.8 eV"}}, "failed": {"a barrier's change between two metals on one substrate": "an error of 0.44 eV, against a bar of 0.40 and 0.38 for predicting no change", "work of separation": "an error in a change of 1.04 J/m², against a bar of 0.45 and 0.54 for predicting no change"}}, "known_limit": "Against measurements of liquid metals on crystals with a gap, this method's works of separation did worse than predicting no change. They are those of ideal, clean faces, and can be many times the measured ones, above all on diamond, SiC and nitrides. Our DFT code often warns that a k-mesh, which is shifted off Γ, lacks the crystal's symmetry. For 107 bulk crystals with that warning, the HSE06 gaps were within 0.1 eV of VASP's. Its effect on the slabs is untested.", "warnings": ["HSE06 can miss a magnet's gap by over 1 eV. It makes those of iron(III)'s and chromium(III)'s oxides too wide, and those of manganese(II)'s compounds too narrow.", "Nothing tests how far the two crystals would react in time, or whether this interface could be grown. Other faces, endings or oxygen contents can give very different values."], "caution": "Some of these results are doubtful; see the notes after them.", "substrate": {"formula": "BiFeO3", "space_group": "R3c", "lattice_lengths_A": [5.558, 5.558, 13.717], "face": "(11-20)", "cells_in_the_ending": 1, "outer_planes_before_relaxing": "O, O at 0.4 Å, O at 1.1 Å, Bi₂Fe₂ at 1.5 Å (the cut goes through a plane of O₃, and leaves it partly filled, with O)", "on_the_relaxed_bare_face": "each element's outermost atom lies at a depth of 0.0 Å for Bi, 0.2 Å for O and 1.4 Å for Fe", "space_group_note": "The group is that without the spins. The cell was relaxed in a magnetic order of lower symmetry.", "hse06_gap_eV": 3.38, "r2scan_rvv10_gap_without_spin_orbit_coupling_eV": 1.89, "spin_orbit_coupling_included": false, "bare_ionisation_energy_eV": 5.63, "bare_electron_affinity_eV": 2.25}, "film": {"formula": "TiRe", "space_group": "Pm-3m", "lattice_lengths_A": [3.097, 3.097, 3.097], "face": "(110)", "cells_in_the_ending": 1, "outer_planes_before_relaxing": "TiRe, TiRe at 2.2 Å", "on_the_relaxed_bare_face": "each element's outermost atom lies at a depth of 0.0 Å for Ti and 0.0 Å for Re", "note": "The lattice lengths are the unstrained crystal's, and the bare levels the strained film's.", "bare_work_function_eV": 4.78}, "fit": "3 cells of TiRe(110) on 1 of BiFeO₃(11-20), with [1-11] along [1-10-1], in 44.0 Å² and 106 atoms; the film is strained by +4.4% and +3.6% in the plane and −3.8% along its normal", "values": {"electron_barrier_eV": 1.07, "hole_barrier_eV": 2.31, "work_of_separation_J_per_m2": 3.77, "shortest_distance_across_A": 2.01, "interface_dipole_eV": 1.46}, "standard_errors": {"work_of_separation_J_per_m2": 0.13, "electron_barrier_eV": 0.08, "hole_barrier_eV": 0.08, "interface_dipole_eV": 0.77, "shortest_distance_across_A": 0.03}, "definitions": {"electron_barrier_eV": "The substrate's conduction edge less the Fermi level.", "hole_barrier_eV": "The Fermi level less the substrate's valence edge.", "work_of_separation_J_per_m2": "The energy to part the interface into two relaxed slabs, with the film still strained.", "shortest_distance_across_A": "The shortest distance between an atom of the substrate and one of the film.", "interface_dipole_eV": "How far joining raises the film's levels against the substrate's, from where a common vacuum level puts them.", "standard_errors": "Rough allowances for tied endings, a field in a slab, charge in r²SCAN's bands or a semimetal's gap on the k-mesh. They aren't statistical, and leave out the method's own error."}, "search": ["the learned potential PET-MAD, with D3's dispersion, relaxed 30 placings of 3 pairs of endings, and has a work of separation of 3.53 J/m² for this one", "BiFeO₃ ends, before relaxing and in one cell of its face, in O, O at 0.4 Å, O at 1.1 Å, Bi₂Fe₂ at 1.5 Å (the cut goes through a plane of O₃, and leaves it partly filled, with O)", "TiRe ends, before relaxing and in one cell of its face, in TiRe, TiRe at 2.2 Å", "the potential has no spin, and was given Ga in place of Fe"], "other_endings": ["in the same DFT with BiFeO₃ ending in O, O at 0.4 Å, O at 1.3 Å, Bi₂Fe₂ at 1.7 Å (the cut goes through a plane of O₂, and leaves it partly filled, with O), which ranks 0.04 J/m² behind: electron barrier 0.91 eV, hole barrier 2.47 eV, dipole +0.90 eV and work of separation 3.73 J/m², with a bare ionisation energy of 6.35 eV for BiFeO₃ and Ti–O nearest across (its joined cell's furthest atom, of O, moved 1.68 Å; less sure, for a rearranged joined cell, a rearranged bare slab and the start of a reaction or of mixing)", "in the same DFT with BiFeO₃ ending in O₂, O at 0.9 Å, Bi₂Fe₂ at 1.3 Å, O at 1.7 Å (the cut goes through a plane of O₃, and leaves it partly filled, with O₂), which ranks 0.32 J/m² behind: electron barrier 1.05 eV, hole barrier 2.33 eV, dipole −0.09 eV and work of separation 3.51 J/m², with a bare ionisation energy of 7.19 eV for BiFeO₃ and Ti–O nearest across (its joined cell's furthest atom, of O, moved 1.13 Å; less sure, for the start of a reaction or of mixing)", "another pair of endings ties with the first, in this ranking or in the potential's alone, so its values could have come first"], "bonding": "shortest distance across 2.01 Å (Ti–O, the film's atom first); contacts within 1.17 times their covalent radii and 0.7 Å of both atoms' shortest: Ti–O 11.4 per nm² at 2.01–2.13 Å, Re–O 6.8 per nm² at 2.02–2.14 Å, Re–Bi 2.3 per nm² at 2.65 Å", "magnetism": ["bulk BiFeO₃ is antiferromagnetic, with 4.0 µB on Fe, which came lowest from 6 collinear starts in VASP's r²SCAN before it was relaxed, by 89 meV for each magnetic atom; longer and non-collinear orders weren't tried, and the real crystal's may differ", "in our DFT code's spheres, which differ from VASP's, its magnetic atoms nearest the interface have 3.5 µB on Fe, against 3.5 to 3.6 µB on Fe at the bare face; inside the slab they have 3.7 µB on Fe", "BiFeO₃'s cells are counted as magnetic ones, and its slab's moments needn't cancel", "BiFeO₃'s edges leave out spin–orbit coupling", "with spins started as in the bulk, the joined cell has −2.1 µB, and its parts 0.0"], "moments_of_the_structures_atoms_bohr_magnetons": [-0.18, 0.09, -0.06, 0.0, -0.0, 3.6, -3.5, 0.11, -0.01, 0.07, 0.03, -0.06, -0.07, -0.0, 0.0, 3.69, -3.69, 0.06, 0.05, 0.06, -0.08, -0.06, -0.06, -0.0, 0.0, 3.73, -3.74, 0.07, 0.07, 0.07, -0.06, -0.06, -0.06, -0.0, 0.0, 3.74, -3.74, 0.06, 0.06, 0.06, -0.07, -0.07, -0.07, -0.0, 0.0, 3.74, -3.74, 0.06, 0.06, 0.07, -0.08, -0.08, -0.02, -0.0, -0.0, 3.67, -3.71, 0.03, 0.03, -0.03, -0.08, 0.02, -0.07, -0.01, -0.0, 3.48, -3.47, 0.05, -0.07, 0.07, -0.26, -0.05, -0.01, -0.01, -0.01, -0.0, 0.01, -0.0, 0.01, -0.0, 0.01, -0.0, -0.27, -0.05, -0.0, -0.02, -0.01, -0.01, 0.0, 0.01, 0.0, 0.01, 0.01, 0.01, -0.27, -0.03, -0.01, -0.02, -0.0, -0.01, 0.01, 0.01, -0.0, 0.0, -0.0, 0.01], "structure": {"cell_A": [[5.586, 0.0, 0.0], [0.056, 7.88, 0.0], [0.0, 0.0, 44.8]], "symbols": "O O O Bi Bi Fe Fe O O O O O O Bi Bi Fe Fe O O O O O O Bi Bi Fe Fe O O O O O O Bi Bi Fe Fe O O O O O O Bi Bi Fe Fe O O O O O O Bi Bi Fe Fe O O O O O O Bi Bi Fe Fe O O O Ti Re Ti Re Ti Re Ti Re Ti Re Ti Re Ti Re Ti Re Ti Re Ti Re Ti Re Ti Re Ti Re Ti Re Ti Re Ti Re Ti Re Ti Re", "substrate_atoms": 70, "positions_from_the_learned_potential_A": [[1.24, 6.65, 6.78], [1.95, 2.04, 7.14], [0.56, 4.12, 7.78], [2.81, 3.88, 8.04], [2.51, 0.03, 7.78], [0.45, 2.3, 8.4], [0.47, 5.92, 8.27], [0.59, 0.46, 8.71], [2.13, 5.9, 9.28], [4.46, 2.7, 9.38], [1.82, 2.82, 9.7], [4.9, 6.09, 9.72], [3.37, 0.31, 10.54], [0.01, 0.08, 10.92], [5.61, 4.1, 11.0], [3.13, 6.19, 10.86], [3.16, 2.2, 10.9], [3.43, 4.31, 11.32], [4.88, 2.17, 12.03], [1.76, 6.55, 12.19], [4.55, 6.59, 12.39], [2.11, 2.11, 12.54], [0.61, 4.24, 13.28], [2.86, 3.97, 13.66], [2.83, 0.03, 13.66], [0.33, 2.19, 13.66], [0.36, 6.13, 13.66], [0.58, 0.3, 14.04], [2.14, 6.05, 14.78], [4.52, 2.65, 14.93], [1.73, 2.65, 15.17], [4.93, 6.05, 15.31], [3.37, 0.3, 16.05], [0.04, 0.03, 16.44], [0.07, 3.97, 16.44], [3.15, 6.13, 16.44], [3.13, 2.19, 16.44], [3.4, 4.24, 16.82], [4.9, 2.11, 17.56], [1.76, 6.59, 17.71], [4.55, 6.59, 17.95], [2.11, 2.11, 18.09], [0.61, 4.24, 18.83], [2.86, 3.97, 19.22], [2.83, 0.03, 19.22], [0.33, 2.19, 19.22], [0.36, 6.13, 19.22], [0.58, 0.3, 19.6], [2.14, 6.05, 20.34], [4.62, 2.5, 20.61], [1.77, 2.61, 20.65], [4.93, 6.09, 20.88], [3.32, 0.29, 21.64], [5.59, 0.19, 21.91], [5.59, 4.14, 21.8], [3.1, 6.16, 22.02], [3.03, 2.26, 22.03], [3.43, 4.24, 22.18], [4.48, 1.84, 23.42], [1.72, 6.57, 23.23], [4.58, 6.75, 23.58], [1.74, 1.85, 23.48], [5.59, 4.22, 24.16], [3.28, 4.0, 25.42], [3.22, 0.49, 24.71], [0.35, 2.39, 24.59], [0.48, 5.99, 24.44], [5.24, 0.87, 25.78], [1.18, 6.37, 26.13], [0.79, 3.09, 26.34], [2.84, 3.5, 38.02], [1.92, 6.12, 37.94], [0.98, 4.81, 35.93], [3.78, 4.81, 36.0], [2.84, 3.49, 33.85], [1.93, 6.12, 33.84], [0.99, 4.8, 31.76], [3.77, 4.8, 31.77], [2.82, 3.43, 29.68], [1.93, 6.11, 29.58], [0.93, 4.8, 27.45], [3.85, 4.86, 27.83], [4.72, 6.12, 38.02], [3.75, 0.87, 37.94], [2.86, 7.43, 35.93], [0.07, 7.43, 36.0], [4.72, 6.12, 33.85], [3.75, 0.86, 33.84], [2.86, 7.44, 31.75], [0.09, 7.45, 31.75], [4.76, 6.18, 29.74], [3.76, 0.84, 29.59], [2.78, 7.34, 27.52], [5.57, 7.46, 27.51], [0.96, 0.87, 38.02], [0.04, 3.49, 37.94], [4.69, 2.18, 35.93], [1.9, 2.18, 36.0], [0.96, 0.86, 33.85], [0.05, 3.49, 33.84], [4.69, 2.17, 31.74], [1.89, 2.16, 31.75], [0.95, 0.86, 29.62], [0.05, 3.49, 29.62], [4.8, 2.13, 27.4], [2.1, 2.11, 27.6]], "relaxed_positions_A": [[1.24, 6.65, 6.78], [1.95, 2.04, 7.14], [0.56, 4.12, 7.78], [2.81, 3.88, 8.04], [2.51, 0.03, 7.78], [0.45, 2.3, 8.4], [0.47, 5.92, 8.27], [0.59, 0.46, 8.71], [2.13, 5.9, 9.28], [4.46, 2.7, 9.38], [1.82, 2.82, 9.7], [4.9, 6.09, 9.72], [3.37, 0.31, 10.54], [0.01, 0.08, 10.92], [5.61, 4.1, 11.0], [3.13, 6.19, 10.86], [3.16, 2.2, 10.9], [3.43, 4.31, 11.32], [4.88, 2.17, 12.03], [1.76, 6.55, 12.19], [4.55, 6.59, 12.39], [2.11, 2.11, 12.54], [0.61, 4.24, 13.28], [2.86, 3.97, 13.66], [2.83, 0.03, 13.66], [0.33, 2.19, 13.66], [0.36, 6.13, 13.66], [0.58, 0.3, 14.04], [2.14, 6.05, 14.78], [4.52, 2.65, 14.93], [1.73, 2.65, 15.17], [4.93, 6.05, 15.31], [3.37, 0.3, 16.05], [0.04, 0.03, 16.44], [0.07, 3.97, 16.44], [3.15, 6.13, 16.44], [3.13, 2.19, 16.44], [3.4, 4.24, 16.82], [4.9, 2.11, 17.56], [1.76, 6.59, 17.71], [4.55, 6.59, 17.95], [2.11, 2.11, 18.09], [0.61, 4.24, 18.83], [2.86, 3.97, 19.22], [2.83, 0.03, 19.22], [0.33, 2.19, 19.22], [0.36, 6.13, 19.22], [0.58, 0.3, 19.6], [2.14, 6.05, 20.34], [4.59, 2.54, 20.61], [1.76, 2.65, 20.65], [4.94, 6.07, 20.91], [3.31, 0.3, 21.56], [5.53, 0.18, 21.97], [5.57, 4.15, 21.87], [3.06, 6.17, 22.07], [3.0, 2.27, 22.04], [3.42, 4.25, 22.26], [4.48, 1.79, 23.47], [1.65, 6.58, 23.26], [4.53, 6.78, 23.58], [1.71, 1.82, 23.45], [5.72, 4.23, 24.19], [3.24, 4.04, 25.45], [3.15, 0.52, 24.71], [0.37, 2.37, 24.69], [0.42, 6.03, 24.55], [5.05, 0.86, 25.97], [1.19, 6.55, 26.29], [0.62, 3.16, 26.46], [2.77, 3.58, 38.07], [1.86, 6.2, 37.99], [0.91, 4.89, 35.99], [3.71, 4.89, 36.05], [2.77, 3.57, 33.9], [1.86, 6.2, 33.89], [0.92, 4.86, 31.8], [3.7, 4.87, 31.84], [2.78, 3.52, 29.7], [1.83, 6.19, 29.64], [0.95, 4.83, 27.52], [3.86, 5.12, 27.78], [4.65, 6.2, 38.07], [3.68, 0.95, 37.99], [2.8, 7.51, 35.99], [0.0, 7.51, 36.05], [4.65, 6.2, 33.9], [3.68, 0.94, 33.89], [2.79, 7.53, 31.79], [0.01, 7.52, 31.82], [4.65, 6.23, 29.85], [3.69, 0.92, 29.63], [2.54, 7.5, 27.58], [5.28, 7.26, 27.5], [0.89, 0.95, 38.07], [-0.03, 3.57, 37.99], [4.62, 2.26, 35.99], [1.83, 2.26, 36.05], [0.89, 0.94, 33.9], [-0.02, 3.57, 33.89], [4.62, 2.25, 31.78], [1.83, 2.24, 31.8], [0.86, 0.95, 29.67], [-0.03, 3.57, 29.65], [4.66, 2.18, 27.48], [1.98, 2.23, 27.61]], "largest_force_eV_per_A": 0.056}, "notes_on_the_results": {"warnings": ["BiFeO₃'s bare levels, and so the dipole, are those of its partly filled plane, and may be far from a real surface's. So may the line-up, where the crystals hardly bond.", "The joined cell has rearranged, moving an atom of O in BiFeO₃ by 1.5 Å, and another search could end elsewhere.", "The crystals have begun to react or mix, and the values include that. These atoms have lost at least half of their shortest bonds to their own crystal, and are bonded to the other: 1 Bi of BiFeO₃ (from O to Re), 1 O of BiFeO₃ (from Bi to Re) and 1 O of BiFeO₃ (from Bi to Ti).", "Alone, the slab of BiFeO₃ has rearranged, moving an atom of O by 2.4 Å. Its bare levels are that slab's, and the work is measured against it."]}, "run_times": ["structure search with the learned potential PET-MAD and D3 (106 atoms): 413 s on 16 vCPUs (AMD EPYC).", "r²SCAN+rVV10 potentials and edges of a bulk crystal in our DFT code (10 atoms): 40 s on 16 vCPUs (AMD EPYC).", "HSE06 band edges of a bulk crystal in our DFT code (10 atoms): 28 s on 16 vCPUs (AMD EPYC).", "r²SCAN+rVV10 relaxation of a slab in our DFT code, 8 runs (36 to 106 atoms): 68 to 3,917 s each on 16 vCPUs (AMD EPYC, Intel Xeon).", "r²SCAN+rVV10 single point of a slab in our DFT code, 2 runs (106 atoms): 1,734 to 3,286 s each on 60 vCPUs (AMD EPYC).", "r²SCAN+rVV10 single point of a slab in our DFT code, 4 runs (36 to 70 atoms): 28 to 134 s each on 16 vCPUs (AMD EPYC).", "r²SCAN+rVV10 single point of a slab in our DFT code (106 atoms): 496 s on 60 vCPUs (Intel Xeon)."]}